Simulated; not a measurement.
{"series": "Single impacts of H at 25 eV on a rearranged form of amorphous Si₃N₄ with F and NH, along the normal", "what_changes": "the aim", "about": "These values are gathered from the members' own records, and the series may have further members that aren't given here. A pair of members is compared in the methods that have both. The methods disagree on it if two put it in opposite orders, each by more than any stated margin, and it's otherwise too close to tell if one is within that margin. Signs are counted likewise. A percentage is null where the mean size is within the margin. Agreement between methods doesn't show that they're right.", "quantities": [{"quantity": "the projectile's greatest depth beneath the host's highest atom, in Å", "methods_and_checks": ["Each value is from one trajectory of a neutral atom into a slab at rest, by Born–Oppenheimer dynamics in VASP in the functional that is named. It hasn't been checked against measurements."], "members": [{"member": "a point 0.1 Å from the highest Si atom", "r²SCAN": 0.66}, {"member": "point 1 of an evenly scattered sequence", "note": "Its own record lists a doubt.", "r²SCAN": 5.07}]}, {"quantity": "the greatest kinetic energy of any of the slab's atoms, in eV", "methods_and_checks": ["Each value is from one trajectory of a neutral atom into a slab at rest, by Born–Oppenheimer dynamics in VASP in the functional that is named. It hasn't been checked against measurements."], "members": [{"member": "a point 0.1 Å from the highest Si atom", "r²SCAN": 1.7}, {"member": "point 1 of an evenly scattered sequence", "note": "Its own record lists a doubt.", "r²SCAN": 1.2}]}, {"quantity": "the potential energy at the step with the greatest force on the projectile, in eV", "methods_and_checks": ["Single points in VASP on structures from one r²SCAN trajectory for each member, counted from the slab at rest and the projectile far away. All the methods share those structures, and what an impact leaves is partly chance, so their agreement doesn't make a jump between members a trend. No such energy has been checked against a measurement."], "members": [{"member": "a point 0.1 Å from the highest Si atom", "r²SCAN": 19.51, "r²SCAN+rVV10": 19.49, "PBEsol": 19.23, "RPBE": 19.61}, {"member": "point 1 of an evenly scattered sequence", "note": "Its own record lists a doubt.", "r²SCAN": 15.58, "r²SCAN+rVV10": 15.56, "PBEsol": 15.38, "RPBE": 15.76}], "agreement": {"margin": 0.2, "all methods": {"on_each_member's_sign": {"agree": 2, "disagree": 0}, "on_each_pair's_order": {"agree": 1, "disagree": 0}}, "r²SCAN+rVV10 against r²SCAN": {"on_each_member's_sign": {"agree": 2, "disagree": 0}, "on_each_pair's_order": {"agree": 1, "disagree": 0}, "mean_difference": -0.02, "mean_absolute_difference_as_percent_of_the_mean_size": 0.1, "mean_absolute_difference_in_changes_between_members_as_percent_of_their_mean_size": 0.0}, "PBEsol against r²SCAN": {"on_each_member's_sign": {"agree": 2, "disagree": 0}, "on_each_pair's_order": {"agree": 1, "disagree": 0}, "mean_difference": -0.24, "mean_absolute_difference_as_percent_of_the_mean_size": 1.4, "mean_absolute_difference_in_changes_between_members_as_percent_of_their_mean_size": 2.0}, "RPBE against r²SCAN": {"on_each_member's_sign": {"agree": 2, "disagree": 0}, "on_each_pair's_order": {"agree": 1, "disagree": 0}, "mean_difference": 0.14, "mean_absolute_difference_as_percent_of_the_mean_size": 0.8, "mean_absolute_difference_in_changes_between_members_as_percent_of_their_mean_size": 2.0}}}]}